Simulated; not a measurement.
{"series": "Wet etching by H₂O₂ with HF, as an oxidant, with 3 further water molecules: MH₂(OH)–M′H₃", "what_changes": "the elements M and M′", "about": "These values are gathered from the members' own records, and the series may have further members that aren't given here. A pair of members is compared in the methods that have both. The methods disagree on it if two put it in opposite orders, each by more than any stated margin, and it's otherwise too close to tell if one is within that margin. Signs are counted likewise. A percentage is null where the mean size is within the margin. Agreement between methods doesn't show that they're right.", "quantities": [{"quantity": "the free-energy barrier at 25 °C, in kJ/mol, as the largest rise from the separate reactants, their complex or an intermediate", "methods_and_checks": ["Each cluster is a free molecule, whose name gives the bond that breaks after a dash, or as atoms 1 and 2 of its SMILES, and one step's rate isn't a film's etch rate. The functionals' values are def2-TZVPD single points by PySCF 2.15.1, in SMD water unless another continuum is named, on B3LYP-D4's structures, which a learned potential proposed, and with B3LYP-D4's vibrations. Any CCSD(T) is Psi4 1.11's DLPNO, with MP2's correction to the basis limit and ωB97M-V's solvation. The separate reactants are the cluster alone, and the etchant with its waters, each at 1 mol/L but for water, which is pure. Every method's barrier is along the path whose top is the lowest found by ωB97M-V, though it may start from a minimum beside that path, and every method's highest free energy is on that same path, which needn't be the lowest by the other methods. These calculations missed their check against measurements. ωB97M-V's barriers are 13 kJ/mol (17%) off on average for molecules in water, and order 49 of 53 clearly different pairs rightly, but its differences are about as far off as the measured ones are large. Against films' etch rates it's 27 kJ/mol (30%) off for Si, Ge and their compounds, and 44 (54%) too low for metals' oxides. It orders only 24 of 35 clear pairs of films rightly, and wrongly makes nitride faster than silica in dilute HF, and Ge slower than Si in H₂O₂.", "In our oxidations by peroxides, ωB97M-V is on average 14 kJ/mol (about 12% of the barrier) above CCSD(T) at 100 highest saddles whose O–O is over 1.7 Å, by up to 49, but on average level with it at 292 shorter ones. So a barrier with a long O–O is probably too high, and its choice between two mechanisms with unlike O–O lengths is unreliable.", "The products' complex is the lowest oxidised form that was found, which may lie further steps beyond the last saddle.", "The etchant's parts start together, and the cost of bringing them together from a dilute bath is left out."], "members": [{"member": "SiH₂(OH)–SiH₃", "note": "Oxidation in several steps. Its zero leaves out the coming together of HF and H₂O₂ from a dilute bath, whose free energy is +10 kJ/mol by ωB97M-V at 1 mol/L, from three waters round each.", "ωB97M-V": 99.8, "PBE0-D3(BJ)": 83.8, "r²SCAN-D4": 53.4, "LC-ωPBE-D3(BJ)": 117.9, "CCSD(T)": 101.8, "ωB97M-V in C-PCM": 106.0}, {"member": "SiH₂(OH)–GeH₃", "note": "Oxidation in several steps. Its zero leaves out the coming together of HF and H₂O₂ from a dilute bath, whose free energy is +10 kJ/mol by ωB97M-V at 1 mol/L, from three waters round each.", "ωB97M-V": 89.0, "PBE0-D3(BJ)": 77.6, "r²SCAN-D4": 51.1, "LC-ωPBE-D3(BJ)": 103.1, "ωB97M-V in C-PCM": 90.7}, {"member": "GeH₂(OH)–SiH₃", "note": "Oxidation in several steps. Its zero leaves out the coming together of HF and H₂O₂ from a dilute bath, whose free energy is +10 kJ/mol by ωB97M-V at 1 mol/L, from three waters round each.", "ωB97M-V": 78.7, "PBE0-D3(BJ)": 79.7, "r²SCAN-D4": 71.4, "LC-ωPBE-D3(BJ)": 119.1, "ωB97M-V in C-PCM": 85.8}, {"member": "GeH₂(OH)–GeH₃", "note": "Oxidation in several steps. Its zero leaves out the coming together of HF and H₂O₂ from a dilute bath, whose free energy is +10 kJ/mol by ωB97M-V at 1 mol/L, from three waters round each.", "ωB97M-V": 124.2, "PBE0-D3(BJ)": 109.6, "r²SCAN-D4": 74.1, "LC-ωPBE-D3(BJ)": 148.5, "ωB97M-V in C-PCM": 123.1}], "agreement": {"margin": 4.0, "all methods": {"on_each_member's_sign": {"agree": 4, "disagree": 0}, "on_each_pair's_order": {"agree": 2, "disagree": 2, "too_close_to_tell": 2}}, "PBE0-D3(BJ) against ωB97M-V": {"on_each_member's_sign": {"agree": 4, "disagree": 0}, "on_each_pair's_order": {"agree": 5, "disagree": 0, "too_close_to_tell": 1}, "mean_difference": -10.3, "mean_absolute_difference_as_percent_of_the_mean_size": 11.0, "mean_absolute_difference_in_changes_between_members_as_percent_of_their_mean_size": 36.8}, "r²SCAN-D4 against ωB97M-V": {"on_each_member's_sign": {"agree": 4, "disagree": 0}, "on_each_pair's_order": {"agree": 2, "disagree": 2, "too_close_to_tell": 2}, "mean_difference": -35.4, "mean_absolute_difference_as_percent_of_the_mean_size": 36.2, "mean_absolute_difference_in_changes_between_members_as_percent_of_their_mean_size": 92.9}, "LC-ωPBE-D3(BJ) against ωB97M-V": {"on_each_member's_sign": {"agree": 4, "disagree": 0}, "on_each_pair's_order": {"agree": 4, "disagree": 1, "too_close_to_tell": 1}, "mean_difference": 24.2, "mean_absolute_difference_as_percent_of_the_mean_size": 24.7, "mean_absolute_difference_in_changes_between_members_as_percent_of_their_mean_size": 57.8}, "ωB97M-V in C-PCM against ωB97M-V": {"on_each_member's_sign": {"agree": 4, "disagree": 0}, "on_each_pair's_order": {"agree": 6, "disagree": 0}, "mean_difference": 3.47, "mean_absolute_difference_as_percent_of_the_mean_size": 4.1, "mean_absolute_difference_in_changes_between_members_as_percent_of_their_mean_size": 19.8}}}, {"quantity": "the path's highest free energy above the separate reactants at 25 °C, in kJ/mol", "methods_and_checks": ["Each cluster is a free molecule, whose name gives the bond that breaks after a dash, or as atoms 1 and 2 of its SMILES, and one step's rate isn't a film's etch rate. The functionals' values are def2-TZVPD single points by PySCF 2.15.1, in SMD water unless another continuum is named, on B3LYP-D4's structures, which a learned potential proposed, and with B3LYP-D4's vibrations. Any CCSD(T) is Psi4 1.11's DLPNO, with MP2's correction to the basis limit and ωB97M-V's solvation. The separate reactants are the cluster alone, and the etchant with its waters, each at 1 mol/L but for water, which is pure. Every method's barrier is along the path whose top is the lowest found by ωB97M-V, though it may start from a minimum beside that path, and every method's highest free energy is on that same path, which needn't be the lowest by the other methods. These calculations missed their check against measurements. ωB97M-V's barriers are 13 kJ/mol (17%) off on average for molecules in water, and order 49 of 53 clearly different pairs rightly, but its differences are about as far off as the measured ones are large. Against films' etch rates it's 27 kJ/mol (30%) off for Si, Ge and their compounds, and 44 (54%) too low for metals' oxides. It orders only 24 of 35 clear pairs of films rightly, and wrongly makes nitride faster than silica in dilute HF, and Ge slower than Si in H₂O₂.", "In our oxidations by peroxides, ωB97M-V is on average 14 kJ/mol (about 12% of the barrier) above CCSD(T) at 100 highest saddles whose O–O is over 1.7 Å, by up to 49, but on average level with it at 292 shorter ones. So a barrier with a long O–O is probably too high, and its choice between two mechanisms with unlike O–O lengths is unreliable.", "The products' complex is the lowest oxidised form that was found, which may lie further steps beyond the last saddle.", "The etchant's parts start together, and the cost of bringing them together from a dilute bath is left out."], "members": [{"member": "SiH₂(OH)–SiH₃", "ωB97M-V": 99.8, "PBE0-D3(BJ)": 83.8, "r²SCAN-D4": 53.4, "LC-ωPBE-D3(BJ)": 117.9, "CCSD(T)": 101.8, "ωB97M-V in C-PCM": 106.0}, {"member": "SiH₂(OH)–GeH₃", "ωB97M-V": 89.0, "PBE0-D3(BJ)": 77.6, "r²SCAN-D4": 51.1, "LC-ωPBE-D3(BJ)": 103.1, "ωB97M-V in C-PCM": 90.7}, {"member": "GeH₂(OH)–SiH₃", "ωB97M-V": 78.7, "PBE0-D3(BJ)": 79.7, "r²SCAN-D4": 71.4, "LC-ωPBE-D3(BJ)": 119.1, "ωB97M-V in C-PCM": 85.8}, {"member": "GeH₂(OH)–GeH₃", "ωB97M-V": 124.2, "PBE0-D3(BJ)": 109.6, "r²SCAN-D4": 74.1, "LC-ωPBE-D3(BJ)": 148.5, "ωB97M-V in C-PCM": 123.1}], "agreement": {"margin": 4.0, "all methods": {"on_each_member's_sign": {"agree": 4, "disagree": 0}, "on_each_pair's_order": {"agree": 2, "disagree": 2, "too_close_to_tell": 2}}, "PBE0-D3(BJ) against ωB97M-V": {"on_each_member's_sign": {"agree": 4, "disagree": 0}, "on_each_pair's_order": {"agree": 5, "disagree": 0, "too_close_to_tell": 1}, "mean_difference": -10.3, "mean_absolute_difference_as_percent_of_the_mean_size": 11.0, "mean_absolute_difference_in_changes_between_members_as_percent_of_their_mean_size": 36.8}, "r²SCAN-D4 against ωB97M-V": {"on_each_member's_sign": {"agree": 4, "disagree": 0}, "on_each_pair's_order": {"agree": 2, "disagree": 2, "too_close_to_tell": 2}, "mean_difference": -35.4, "mean_absolute_difference_as_percent_of_the_mean_size": 36.2, "mean_absolute_difference_in_changes_between_members_as_percent_of_their_mean_size": 92.9}, "LC-ωPBE-D3(BJ) against ωB97M-V": {"on_each_member's_sign": {"agree": 4, "disagree": 0}, "on_each_pair's_order": {"agree": 4, "disagree": 1, "too_close_to_tell": 1}, "mean_difference": 24.2, "mean_absolute_difference_as_percent_of_the_mean_size": 24.7, "mean_absolute_difference_in_changes_between_members_as_percent_of_their_mean_size": 57.8}, "ωB97M-V in C-PCM against ωB97M-V": {"on_each_member's_sign": {"agree": 4, "disagree": 0}, "on_each_pair's_order": {"agree": 6, "disagree": 0}, "mean_difference": 3.47, "mean_absolute_difference_as_percent_of_the_mean_size": 4.1, "mean_absolute_difference_in_changes_between_members_as_percent_of_their_mean_size": 19.8}}}]}